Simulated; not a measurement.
{"material": "I4/mmm MoSi₂(110) on Pm-3m KMgH₃(110)", "family": "metals on semiconductors and insulators", "design": {"substrate": "KMgH3", "film": "MoSi2", "fit": 1}, "method": "One abrupt interface between two stoichiometric slabs in vacuum, at 0 K, with the film strained to the substrate. Indices are on the axes of each space group's standard setting. Each crystal was relaxed beforehand in r²SCAN+rVV10 in VASP. The learned potential PET-MAD ranked its faces and endings, and with D3 chose the arrangement, and but for magnetic metals and some other magnets set the film's thinning and inner displacements and each slab's far face, which DFT holds as they are. r²SCAN+rVV10 in our DFT code (PAW, 480 eV, dipole correction) relaxed up to 6 Å on each side of the interface, and the same atoms of each slab alone, for up to three pairs of endings. The values are those of the pair with the highest work of separation less the cost of its two cuts, which is the potential's less what the bare slabs gain in DFT. Band edges are those of the unstrained bulk crystals in HSE06, plus any spin–orbit shift from r²SCAN in VASP, lined up by the atoms' potentials in each slab's middle, and followed to the interface along any field there.", "check_against_measurements": {"summary": "The barriers were compared with published measurements on 249 pairs, whatever face was measured and with a pair's two barriers related by its measured gap, and were 0.45 eV off for electrons and 0.53 for holes (root mean square), with the largest misses on wide gaps. Their differences between two substrates under one metal beat predicting none, though for electrons only narrowly without the gaps of over 5 eV, but those between two metals on one substrate didn't: they were 0.44 eV off against 0.38, though 70% of those measured at 0.2 eV or more had the right sign. The works were compared with those of 62 pairs, mostly from liquid drops on ceramics or glass and then raised by 28% (the median by which the solid metals' calculated surface energies exceed their liquids' measured surface tensions), and were 0.76 J/m² too high on average, most of all on nitrides, SiC and diamond, and their differences were worse than predicting none (1.04 against 0.54 J/m²). The dipole is unchecked. Where two metals' barriers were calculated to differ by 0.65 eV or more, the measured difference was typically a third of that, so a ranking of metals is the calculation's, and may not hold in real contacts. The 25 electron barriers that were calculated at 0.6 eV or less, with 1.5 eV or more for holes, were 0.5 eV too low on average. About a fifth of the library was added after this comparison: most of its magnets, ordered alloys and semimetals, every crystal of over 24 atoms, and those with Pr, Nd or a noble gas. Eleven electron barriers with those metals, seven of them Cr's, were then 0.77 eV off, or 0.43 without Cr on BN, which was 2.2 eV too low. Three more were stopped unfinished.", "properties": {"electron barrier": {"bar": "missed, with an error in a change of substrate of 0.63 eV, against a bar of 0.40 and 1.31 for predicting no change", "least_change_taken_as_resolved": "0.65 eV"}, "hole barrier": {"bar": "missed, with an error in a change of substrate of 0.80 eV, against a bar of 0.40 and 1.71 for predicting no change", "least_change_taken_as_resolved": "0.8 eV"}}, "failed": {"a barrier's change between two metals on one substrate": "an error of 0.44 eV, against a bar of 0.40 and 0.38 for predicting no change", "work of separation": "an error in a change of 1.04 J/m², against a bar of 0.45 and 0.54 for predicting no change"}}, "known_limit": "Against measurements of liquid metals on crystals with a gap, this method's works of separation did worse than predicting no change. They are those of ideal, clean faces, and can be many times the measured ones, above all on diamond, SiC and nitrides.", "warnings": ["Nothing tests how far the two crystals would react in time, or whether this interface could be grown. Other faces, endings or oxygen contents can give very different values."], "caution": "Some of these results are doubtful; see the notes after them.", "substrate": {"formula": "KMgH3", "space_group": "Pm-3m", "lattice_lengths_A": [3.974, 3.974, 3.974], "face": "(110)", "cells_in_the_ending": 1, "outer_planes_before_relaxing": "H, KMgH at 1.4 Å, H₂ at 2.8 Å (the cut goes through a plane of H₂, and leaves it partly filled, with H)", "on_the_relaxed_bare_face": "each element's outermost atom lies at a depth of 0.0 Å for H, 1.0 Å for K and 1.3 Å for Mg", "hse06_gap_eV": 3.62, "r2scan_rvv10_gap_without_spin_orbit_coupling_eV": 3.22, "spin_orbit_coupling_included": false, "bare_ionisation_energy_eV": 6.01, "bare_electron_affinity_eV": 2.4}, "film": {"formula": "MoSi2", "space_group": "I4/mmm", "lattice_lengths_A": [3.198, 3.198, 7.817], "face": "(110)", "cells_in_the_ending": 1, "outer_planes_before_relaxing": "MoSi₂, MoSi₂ at 2.3 Å", "on_the_relaxed_bare_face": "each element's outermost atom lies at a depth of 0.0 Å for Si and 0.1 Å for Mo", "note": "The lattice lengths are the unstrained crystal's, and the bare levels the strained film's.", "bare_work_function_eV": 4.17}, "fit": "5 cells of MoSi₂(110) on 4 of KMgH₃(110), with [3-31] along [001], in 89.3 Å² and 230 atoms; the film is strained by +1.5% and −0.4% in the plane and +0.0% along its normal", "values": {"electron_barrier_eV": 1.38, "hole_barrier_eV": 2.24, "work_of_separation_J_per_m2": 1.56, "shortest_distance_across_A": 1.8, "interface_dipole_eV": 0.39}, "standard_errors": {}, "definitions": {"electron_barrier_eV": "The substrate's conduction edge less the Fermi level.", "hole_barrier_eV": "The Fermi level less the substrate's valence edge.", "work_of_separation_J_per_m2": "The energy to part the interface into two relaxed slabs, with the film still strained.", "shortest_distance_across_A": "The shortest distance between an atom of the substrate and one of the film.", "interface_dipole_eV": "How far joining raises the film's levels against the substrate's, from where a common vacuum level puts them."}, "search": ["the learned potential PET-MAD, with D3's dispersion, relaxed 32 placings, and has a work of separation of 1.95 J/m² for this one", "KMgH₃ ends, before relaxing and in one cell of its face, in H, KMgH at 1.4 Å, H₂ at 2.8 Å (the cut goes through a plane of H₂, and leaves it partly filled, with H)", "MoSi₂ ends, before relaxing and in one cell of its face, in MoSi₂, MoSi₂ at 2.3 Å"], "other_endings": [], "bonding": "shortest distance across 1.80 Å (Mo–H, the film's atom first); contacts within 1.17 times their covalent radii and 0.7 Å of both atoms' shortest: Mo–H 4.5 per nm² at 1.80–1.81 Å, Mo–Mg 1.1 per nm² at 2.93 Å, Si–K 9.0 per nm² at 3.20–3.53 Å", "structure": {"cell_A": [[-7.947, 0.0, 0.0], [-3.974, -11.239, 0.0], [0.0, 0.0, 46.08]], "symbols": "H K Mg H H H K Mg H H H K Mg H H H K Mg H H H K Mg H H H K Mg H H H K Mg H H H K Mg H H H K Mg H H H K Mg H H H K Mg H H H K Mg H H H K Mg H H H K Mg H H H K Mg H H H K Mg H H H K Mg H H H K Mg H H H K Mg H H H K Mg H H H K Mg H H H K Mg H H H K Mg H H H K Mg H H H K Mg H H H K Mg H H H K Mg H H H K Mg H H Mo Si Si Mo Si Si Mo Si Si Mo Si Si Mo Si Si Mo Si Si Mo Si Si Mo Si Si Mo Si Si Mo Si Si Mo Si Si Mo Si Si Mo Si Si Mo Si Si Mo Si Si Mo Si Si Mo Si Si Mo Si Si Mo Si Si Mo Si Si Mo Si Si Mo Si Si Mo Si Si Mo Si Si Mo Si Si Mo Si Si Mo Si Si Mo Si Si Mo Si Si Mo Si Si", "substrate_atoms": 140, "positions_from_the_learned_potential_A": [[-5.96, -1.51, 6.96], [-7.95, -5.72, 7.98], [-5.96, -2.71, 8.32], [-7.95, -2.99, 8.31], [-5.96, -4.3, 9.5], [-5.96, -1.46, 9.74], [-7.95, -2.84, 11.04], [-5.96, -5.63, 11.0], [-7.95, -5.61, 11.01], [-5.96, -1.4, 12.42], [-5.96, -4.21, 12.42], [-7.95, -5.62, 13.82], [-5.96, -2.81, 13.82], [-7.95, -2.81, 13.82], [-5.96, -4.21, 15.23], [-5.96, -1.4, 15.23], [-7.95, -2.81, 16.63], [-5.96, -5.62, 16.63], [-7.95, -5.62, 16.63], [-5.96, -1.4, 18.04], [-5.96, -4.21, 18.04], [-7.95, -5.62, 19.44], [-5.96, -2.81, 19.44], [-7.95, -2.81, 19.44], [-5.96, -4.22, 20.83], [-5.96, -1.41, 20.86], [-7.95, -2.81, 22.21], [-5.96, -5.61, 22.2], [-7.94, -5.61, 22.23], [-5.95, -1.37, 23.71], [-5.96, -4.21, 23.59], [-7.93, -5.57, 24.9], [-5.96, -2.83, 25.03], [-7.94, -2.8, 24.83], [-9.93, -10.43, 26.17], [-1.99, -1.51, 6.96], [-3.98, -5.72, 7.98], [-1.99, -2.71, 8.32], [-3.98, -2.99, 8.31], [-1.99, -4.3, 9.5], [-1.99, -1.46, 9.74], [-3.98, -2.84, 11.04], [-9.93, -5.63, 11.0], [-3.98, -5.61, 11.01], [-1.99, -1.4, 12.42], [-1.99, -4.21, 12.42], [-3.97, -5.62, 13.82], [-1.99, -2.81, 13.82], [-3.97, -2.81, 13.82], [-1.99, -4.21, 15.23], [-1.99, -1.4, 15.23], [-3.97, -2.81, 16.63], [-1.99, -5.62, 16.63], [-3.97, -5.62, 16.63], [-1.99, -1.4, 18.04], [-1.99, -4.21, 18.04], [-3.97, -5.62, 19.44], [-1.99, -2.81, 19.44], [-3.97, -2.81, 19.44], [-1.99, -4.21, 20.86], [-1.99, -1.4, 20.83], [-3.97, -2.81, 22.22], [-9.93, -5.64, 22.23], [-3.98, -5.62, 22.22], [-1.99, -1.41, 23.59], [-1.99, -4.25, 23.72], [-4.0, -5.58, 24.88], [-1.98, -2.79, 25.04], [-3.97, -2.81, 24.88], [-1.99, -1.29, 26.2], [-5.96, -7.13, 6.96], [-3.98, -0.1, 7.98], [-5.96, -8.33, 8.32], [-7.95, -8.61, 8.31], [-5.96, -9.92, 9.5], [-5.96, -7.08, 9.74], [-7.95, -8.46, 11.04], [-1.99, -0.01, 11.0], [-7.95, -11.23, 11.01], [-5.96, -7.02, 12.42], [-5.96, -9.83, 12.42], [-3.97, 0.0, 13.82], [-5.96, -8.43, 13.82], [-7.95, -8.43, 13.82], [-5.96, -9.83, 15.23], [-5.96, -7.02, 15.23], [-7.95, -8.43, 16.63], [-1.99, 0.0, 16.63], [-3.97, 0.0, 16.63], [-5.96, -7.02, 18.04], [-5.96, -9.83, 18.04], [-3.97, 0.0, 19.44], [-5.96, -8.43, 19.44], [-7.95, -8.43, 19.44], [-5.96, -9.82, 20.87], [-5.96, -7.04, 20.86], [-7.97, -8.43, 22.27], [-1.98, -0.01, 22.2], [-7.94, -11.23, 22.22], [-5.97, -7.0, 23.74], [-5.95, -9.85, 23.75], [-3.95, -0.03, 24.89], [-5.96, -8.43, 25.12], [-8.0, -8.45, 24.95], [-5.96, -4.34, 26.2], [-9.94, -7.13, 6.96], [-7.95, -0.1, 7.98], [-9.93, -8.33, 8.32], [-3.98, -8.61, 8.31], [-9.94, -9.92, 9.5], [-9.94, -7.08, 9.74], [-3.98, -8.46, 11.04], [-5.96, -0.01, 11.0], [-3.98, -11.23, 11.01], [-9.93, -7.02, 12.42], [-9.93, -9.83, 12.42], [0.0, 0.0, 13.82], [-9.93, -8.43, 13.82], [-3.97, -8.43, 13.82], [-9.93, -9.83, 15.23], [-9.93, -7.02, 15.23], [-3.97, -8.43, 16.63], [-5.96, 0.0, 16.63], [0.0, 0.0, 16.63], [-9.93, -7.02, 18.04], [-9.93, -9.83, 18.04], [0.0, 0.0, 19.44], [-9.93, -8.43, 19.44], [-3.97, -8.43, 19.44], [-9.93, -9.83, 20.84], [-9.93, -7.02, 20.84], [-3.95, -8.43, 22.27], [-9.93, -11.22, 22.23], [-3.98, -11.24, 22.23], [-9.93, -7.01, 23.64], [-9.94, -9.85, 23.64], [-0.02, -0.04, 24.91], [-9.93, -8.42, 25.17], [-3.92, -8.4, 24.95], [-9.94, -6.44, 26.17], [-3.97, -5.07, 39.03], [-5.32, -7.33, 39.12], [-2.63, -2.8, 39.12], [-5.97, -3.94, 36.85], [-3.32, -3.95, 36.89], [-4.63, -6.18, 36.89], [-3.98, -5.07, 34.63], [-5.31, -7.33, 34.63], [-2.65, -2.8, 34.63], [-5.97, -3.94, 32.38], [-3.32, -3.95, 32.39], [-4.63, -6.17, 32.39], [-3.97, -5.06, 30.14], [-5.31, -7.32, 30.17], [-2.65, -2.81, 30.12], [-5.96, -3.97, 27.93], [-3.33, -3.96, 27.87], [-4.64, -6.22, 27.97], [-3.97, -9.56, 39.03], [-1.35, -0.59, 39.12], [-2.63, -7.3, 39.12], [-5.97, -8.44, 36.85], [-3.32, -8.44, 36.89], [-4.63, -10.67, 36.89], [-3.98, -9.56, 34.63], [-1.34, -0.58, 34.63], [-2.65, -7.3, 34.63], [-5.97, -8.44, 32.39], [-3.32, -8.45, 32.4], [-4.63, -10.67, 32.4], [-3.96, -9.57, 30.17], [-1.33, -0.58, 30.13], [-2.64, -7.3, 30.13], [-5.96, -8.44, 28.05], [-3.38, -8.45, 27.9], [-4.64, -10.62, 27.94], [-7.95, -2.82, 39.03], [-9.29, -5.08, 39.12], [-6.6, -0.55, 39.12], [-1.99, -1.69, 36.85], [-7.3, -1.7, 36.89], [-8.61, -3.93, 36.89], [-7.95, -2.82, 34.63], [-9.28, -5.08, 34.63], [-6.62, -0.55, 34.63], [-1.99, -1.7, 32.38], [-7.3, -1.71, 32.39], [-8.6, -3.92, 32.39], [-7.95, -2.82, 30.11], [-9.28, -5.07, 30.12], [-6.62, -0.56, 30.12], [-1.99, -1.66, 27.93], [-7.29, -1.7, 27.86], [-8.61, -3.93, 27.86], [-7.95, -7.31, 39.03], [-9.29, -9.58, 39.12], [-6.6, -5.05, 39.12], [-9.94, -6.19, 36.85], [-7.3, -6.2, 36.89], [-8.61, -8.43, 36.89], [-7.95, -7.31, 34.63], [-9.28, -9.57, 34.63], [-6.62, -5.05, 34.63], [-9.94, -6.19, 32.39], [-7.3, -6.2, 32.4], [-8.61, -8.42, 32.4], [-7.97, -7.3, 30.17], [-9.28, -9.57, 30.13], [-6.62, -5.05, 30.13], [-9.94, -6.22, 27.92], [-7.29, -6.25, 27.94], [-8.54, -8.42, 27.9], [-3.97, -0.57, 39.03], [-5.32, -2.83, 39.12], [-6.6, -9.54, 39.12], [-9.94, -10.69, 36.85], [-7.3, -10.69, 36.89], [-4.63, -1.68, 36.89], [-3.98, -0.57, 34.63], [-5.31, -2.83, 34.63], [-6.62, -9.54, 34.63], [-9.94, -10.69, 32.39], [-7.3, -10.7, 32.4], [-4.63, -1.68, 32.39], [-3.98, -0.57, 30.14], [-5.3, -2.82, 30.12], [-6.62, -9.55, 30.17], [-9.93, -10.65, 27.92], [-7.29, -10.65, 27.97], [-4.62, -1.67, 27.87]], "relaxed_positions_A": [[-5.96, -1.51, 6.96], [-7.95, -5.72, 7.98], [-5.96, -2.71, 8.32], [-7.95, -2.99, 8.31], [-5.96, -4.3, 9.5], [-5.96, -1.46, 9.74], [-7.95, -2.84, 11.04], [-5.96, -5.63, 11.0], [-7.95, -5.61, 11.01], [-5.96, -1.4, 12.42], [-5.96, -4.21, 12.42], [-7.95, -5.62, 13.82], [-5.96, -2.81, 13.82], [-7.95, -2.81, 13.82], [-5.96, -4.21, 15.23], [-5.96, -1.4, 15.23], [-7.95, -2.81, 16.63], [-5.96, -5.62, 16.63], [-7.95, -5.62, 16.63], [-5.96, -1.4, 18.04], [-5.96, -4.21, 18.04], [-7.95, -5.62, 19.44], [-5.96, -2.81, 19.44], [-7.95, -2.81, 19.44], [-5.96, -4.22, 20.82], [-5.96, -1.41, 20.85], [-7.95, -2.81, 22.21], [-5.96, -5.62, 22.21], [-7.94, -5.61, 22.21], [-5.95, -1.37, 23.71], [-5.95, -4.22, 23.59], [-7.93, -5.62, 24.93], [-5.97, -2.87, 25.0], [-7.95, -2.81, 24.82], [-9.93, -10.3, 26.19], [-1.99, -1.51, 6.96], [-3.98, -5.72, 7.98], [-1.99, -2.71, 8.32], [-3.98, -2.99, 8.31], [-1.99, -4.3, 9.5], [-1.99, -1.46, 9.74], [-3.98, -2.84, 11.04], [-9.93, -5.63, 11.0], [-3.98, -5.61, 11.01], [-1.99, -1.4, 12.42], [-1.99, -4.21, 12.42], [-3.97, -5.62, 13.82], [-1.99, -2.81, 13.82], [-3.97, -2.81, 13.82], [-1.99, -4.21, 15.23], [-1.99, -1.4, 15.23], [-3.97, -2.81, 16.63], [-1.99, -5.62, 16.63], [-3.97, -5.62, 16.63], [-1.99, -1.4, 18.04], [-1.99, -4.21, 18.04], [-3.97, -5.62, 19.44], [-1.99, -2.81, 19.44], [-3.97, -2.81, 19.44], [-1.99, -4.21, 20.85], [-1.99, -1.4, 20.82], [-3.97, -2.81, 22.22], [-9.93, -5.63, 22.23], [-3.98, -5.62, 22.21], [-1.99, -1.39, 23.59], [-1.99, -4.25, 23.71], [-4.0, -5.62, 24.9], [-1.98, -2.75, 25.01], [-3.97, -2.81, 24.89], [-1.99, -1.29, 26.23], [-5.96, -7.13, 6.96], [-3.98, -0.1, 7.98], [-5.96, -8.33, 8.32], [-7.95, -8.61, 8.31], [-5.96, -9.92, 9.5], [-5.96, -7.08, 9.74], [-7.95, -8.46, 11.04], [-1.99, -0.01, 11.0], [-7.95, -11.23, 11.01], [-5.96, -7.02, 12.42], [-5.96, -9.83, 12.42], [-3.97, 0.0, 13.82], [-5.96, -8.43, 13.82], [-7.95, -8.43, 13.82], [-5.96, -9.83, 15.23], [-5.96, -7.02, 15.23], [-7.95, -8.43, 16.63], [-1.99, 0.0, 16.63], [-3.97, 0.0, 16.63], [-5.96, -7.02, 18.04], [-5.96, -9.83, 18.04], [-3.97, 0.0, 19.44], [-5.96, -8.43, 19.44], [-7.95, -8.43, 19.44], [-5.96, -9.82, 20.85], [-5.96, -7.04, 20.85], [-7.96, -8.43, 22.26], [-1.98, 0.0, 22.21], [-7.94, -11.24, 22.21], [-5.97, -7.0, 23.74], [-5.95, -9.86, 23.74], [-3.95, 0.0, 24.9], [-5.96, -8.43, 25.15], [-8.02, -8.45, 24.92], [-5.96, -4.33, 26.23], [-9.94, -7.13, 6.96], [-7.95, -0.1, 7.98], [-9.93, -8.33, 8.32], [-3.98, -8.61, 8.31], [-9.94, -9.92, 9.5], [-9.94, -7.08, 9.74], [-3.98, -8.46, 11.04], [-5.96, -0.01, 11.0], [-3.98, -11.23, 11.01], [-9.93, -7.02, 12.42], [-9.93, -9.83, 12.42], [0.0, 0.0, 13.82], [-9.93, -8.43, 13.82], [-3.97, -8.43, 13.82], [-9.93, -9.83, 15.23], [-9.93, -7.02, 15.23], [-3.97, -8.43, 16.63], [-5.96, 0.0, 16.63], [0.0, 0.0, 16.63], [-9.93, -7.02, 18.04], [-9.93, -9.83, 18.04], [0.0, 0.0, 19.44], [-9.93, -8.43, 19.44], [-3.97, -8.43, 19.44], [-9.94, -9.84, 20.82], [-9.93, -7.02, 20.82], [-3.96, -8.43, 22.26], [-9.94, -11.22, 22.23], [-3.98, -11.24, 22.21], [-9.93, -7.01, 23.6], [-9.94, -9.85, 23.6], [-0.02, -0.0, 24.93], [-9.93, -8.43, 25.09], [-3.9, -8.41, 24.92], [-9.94, -6.57, 26.19], [-3.97, -5.06, 39.13], [-5.32, -7.33, 39.22], [-2.63, -2.8, 39.22], [-5.96, -3.94, 36.95], [-3.32, -3.95, 36.99], [-4.63, -6.18, 36.99], [-3.98, -5.06, 34.73], [-5.31, -7.32, 34.73], [-2.65, -2.8, 34.73], [-5.96, -3.94, 32.48], [-3.32, -3.95, 32.47], [-4.63, -6.17, 32.47], [-3.97, -5.06, 30.23], [-5.31, -7.32, 30.23], [-2.65, -2.81, 30.19], [-5.97, -3.96, 27.99], [-3.36, -3.98, 27.93], [-4.63, -6.2, 28.01], [-3.97, -9.56, 39.13], [-1.34, -0.58, 39.22], [-2.63, -7.29, 39.22], [-5.96, -8.44, 36.95], [-3.32, -8.44, 36.99], [-4.63, -10.67, 36.99], [-3.98, -9.56, 34.73], [-1.33, -0.58, 34.73], [-2.65, -7.29, 34.73], [-5.96, -8.43, 32.49], [-3.32, -8.44, 32.48], [-4.63, -10.68, 32.48], [-3.96, -9.57, 30.26], [-1.33, -0.58, 30.2], [-2.64, -7.3, 30.19], [-5.96, -8.43, 28.09], [-3.42, -8.46, 27.98], [-4.62, -10.62, 28.0], [-7.94, -2.82, 39.13], [-9.29, -5.08, 39.22], [-6.6, -0.55, 39.22], [-1.99, -1.69, 36.95], [-7.29, -1.7, 36.99], [-8.6, -3.93, 36.99], [-7.95, -2.82, 34.73], [-9.28, -5.08, 34.73], [-6.62, -0.55, 34.73], [-1.99, -1.69, 32.48], [-7.29, -1.7, 32.47], [-8.61, -3.93, 32.47], [-7.95, -2.82, 30.21], [-9.29, -5.07, 30.19], [-6.61, -0.56, 30.19], [-1.98, -1.67, 27.99], [-7.31, -1.72, 27.94], [-8.59, -3.91, 27.94], [-7.94, -7.31, 39.13], [-9.29, -9.58, 39.22], [-6.6, -5.05, 39.22], [-9.93, -6.19, 36.95], [-7.29, -6.19, 36.99], [-8.6, -8.42, 36.99], [-7.95, -7.31, 34.73], [-9.28, -9.57, 34.73], [-6.62, -5.05, 34.73], [-9.94, -6.18, 32.48], [-7.3, -6.19, 32.48], [-8.61, -8.42, 32.48], [-7.97, -7.3, 30.26], [-9.28, -9.56, 30.19], [-6.62, -5.05, 30.2], [-9.95, -6.24, 27.97], [-7.3, -6.25, 28.0], [-8.5, -8.41, 27.98], [-3.97, -0.57, 39.13], [-5.32, -2.83, 39.22], [-6.6, -9.54, 39.22], [-9.93, -10.68, 36.95], [-7.29, -10.69, 36.99], [-4.63, -1.68, 36.99], [-3.98, -0.57, 34.73], [-5.31, -2.83, 34.73], [-6.62, -9.54, 34.73], [-9.93, -10.69, 32.48], [-7.3, -10.69, 32.48], [-4.63, -1.68, 32.47], [-3.98, -0.57, 30.23], [-5.3, -2.82, 30.19], [-6.62, -9.54, 30.23], [-9.92, -10.63, 27.97], [-7.29, -10.67, 28.02], [-4.59, -1.65, 27.93]], "largest_force_eV_per_A": 0.04}, "notes_on_the_results": {"warnings": ["KMgH₃'s bare levels, and so the dipole, are those of its partly filled plane, and may be far from a real surface's. So may the line-up, where the crystals hardly bond.", "The joined cell has rearranged, moving an atom of H in KMgH₃ by 2.7 Å, and another search could end elsewhere."]}, "run_times": ["structure search with the learned potential PET-MAD and D3 (230 atoms): 420 s on 16 vCPUs (Intel Xeon).", "r²SCAN+rVV10 potentials and edges of a bulk crystal in our DFT code (5 atoms): 7 s on 16 vCPUs (AMD EPYC).", "HSE06 band edges of a bulk crystal in our DFT code (5 atoms): 4 s on 16 vCPUs (Intel Xeon).", "r²SCAN+rVV10 relaxation of a slab in our DFT code, 3 runs (90 to 230 atoms): 105 to 350 s each on 16 vCPUs (Intel Xeon).", "r²SCAN+rVV10 single point of a slab in our DFT code, 3 runs (90 to 230 atoms): 63 to 300 s each on 16 vCPUs (AMD EPYC)."]}